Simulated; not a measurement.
{"formula": "LaY3B24", "space_group": "Cmmm", "property": "Bader charges", "method": {"name": "r²SCAN, with Bader's analysis of the density", "program": "our DFT code", "known_error": "In our tests on over 100 crystals, our DFT code's and VASP's mean charges of an element differed by 0.01 e in the median, and by about 0.3 e at most, in perchlorates, where our DFT code's match a calculation with all the electrons."}, "notes": ["Sites are numbered by element in the order of the structure's list, and are given only where an element's atoms differ by 0.05 e or more.", "A Bader charge is not an oxidation state: in a salt it's usually smaller, and in an alloy it also counts how the atoms share the space.", "Our own script averages the atoms' charges, and gives any maximum of the density on a bond between two like atoms of a non-metal or metalloid to those atoms.", "Electrons between the atoms, as in an electride, count as an atom's unless the density has a maximum there."], "structure": {"cell": {"a": 8.21, "b": 11.629, "c": 5.801}, "sites": [["La", "2a", 0, 0, 0], ["Y", "2b", 0.5, 0, 0], ["Y", "4j", 0, 0.2548, 0.5], ["B", "4h", 0.1003, 0, 0.5], ["B", "4h", 0.4011, 0, 0.5], ["B", "8p", 0.0996, 0.2498, 0], ["B", "16r", 0.2493, 0.3251, 0.1507], ["B", "16r", 0.249, 0.4248, 0.3496]], "relaxed_in": "r²SCAN", "starting_structure": "a guess, made by putting other elements into another crystal's structure, and relaxing or resizing it with learned potentials"}, "values": {"mean_charges_e": {"La": 1.77, "Y": 1.93, "B": -0.31}, "charges_of_unlike_sites_e": {"B1": -0.29, "B2": -0.34, "B3": -0.31, "B4": -0.31, "B5": -0.32}, "mean_basin_volumes_Å3": {"La": 19.2, "Y": 15.2, "B": 8.8}}, "ground_state": {"method": "r²SCAN", "program": "our DFT code", "energy_above_hull_meV_per_atom": 11, "magnetic_order": "none"}, "run_times": {"this_property": ["Our DFT code, r²SCAN single point with Bader charges (28 atoms, 360 k-points): 45 s on 16 vCPUs (Intel Xeon)."]}}